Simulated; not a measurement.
{"formula": "La2(SeO4)3", "space_group": "C2/c", "property": "orbital make-up of the electronic states", "method": {"name": "r²SCAN, with Löwdin's projections of the states", "program": "our DFT code", "known_error": "In our tests on 61 crystals, our DFT code and VASP agreed within 0.05 eV on a centre and 1 point on a share nine times in ten, but another choice of orbitals often changes a share by 10 to 60% of itself, and typically moves a centre by 0.1 eV, or by 0.3 for an early metal's d and 0.7 for a metal's p."}, "notes": ["Our DFT code projects the states on free atoms' orbitals, made orthogonal by Löwdin's method, and our own script averages over energy, so counts and shares are approximate.", "A shell's centre is the mean energy of the middle 80% of its filled states, over all its element's atoms, and its marks are the means around their 10% and 90% points. Its count includes its share of the bonds, so a formally empty shell has one too.", "What a shell has below the lowest energy that is counted, as in the 2s bands of N, O and F, is left out, so its count can be short.", "Energies are from the valence-band top, and states are counted down to −12 eV. A shell may have gaps between its marks, so its centre is a mean and needn't be a level. Weight in a distant band can pull a mark far out, and the centre too.", "The shares of the highest filled and the lowest empty state are means over any states that are degenerate with them. Those within 0.3 eV can differ, since a flatter band nearby can outweigh that state.", "The rest of the states lies in shells that aren't named, such as most elements' outer s, or in no orbital, as between the atoms. At the lowest empty state it is so large that the named shells are a poor description. Most metals' empty p shells aren't projected on, so their neighbours' counts and shares take in part of that weight.", "The d shell of La is wide enough to take in part of the neighbours' states, so its weight in the filled states can be too high.", "The f shell of La is empty in the free atom, so its count is mixed in from other states, and its weight in the filled states depends much on the projection.", "r²SCAN puts the empty f levels of La too low, so their share of the lowest empty states can be too high.", "These states are calculated without spin–orbit coupling, which would split Se 4p.", "The remaining notes are on the crystal's structure and ground state.", "The gap in r²SCAN is typically 20 to 30% too narrow, by our tests."], "caution": "The crystal's structure or ground state is in some doubt; see the notes after the results.", "structure": {"cell": {"a": 22.697, "b": 7.084, "c": 7.196, "beta": 107.19}, "sites": [["La", "8f", 0.1321, 0.1469, 0.1263], ["Se", "4e", 0, 0.1714, 0.25], ["Se", "8f", 0.1845, 0.3192, 0.6752], ["O", "8f", 0.0278, 0.2932, 0.1026], ["O", "8f", 0.0592, 0.0358, 0.3646], ["O", "8f", 0.1463, 0.4846, 0.1114], ["O", "8f", 0.1495, 0.1819, 0.798], ["O", "8f", 0.1802, 0.1891, 0.4824], ["O", "8f", 0.2453, 0.1381, 0.1929]], "relaxed_in": "r²SCAN", "starting_structure": "a guess, made by putting other elements into another crystal's structure, and relaxing or resizing it with learned potentials"}, "values": {"filled_shells": {"La 5d": {"electrons_per_atom": 1.0, "centre_eV": -3.11, "lower_mark_eV": -6.8, "upper_mark_eV": -0.8}, "La 4f": {"electrons_per_atom": 0.2, "centre_eV": -1.86, "lower_mark_eV": -5.5, "upper_mark_eV": -0.3}, "Se 4p": {"electrons_per_atom": 1.4, "centre_eV": -5.11, "lower_mark_eV": -5.6, "upper_mark_eV": -3.6}, "O 2p": {"electrons_per_atom": 4.8, "centre_eV": -1.94, "lower_mark_eV": -5.4, "upper_mark_eV": -0.3}}, "shares_within_0.3_eV_of_the_valence_band_top_percent": {"O 2p": 97, "La 5d": 1, "the rest": 1}, "shares_within_0.3_eV_of_the_conduction_band_bottom_percent": {"La 4f": 30, "O 2p": 24, "La 5d": 11, "the rest": 34}, "shares_of_the_highest_filled_state_percent": {"O 2p": 98, "La 4f": 1, "the rest": 1}, "shares_of_the_lowest_empty_state_percent": {"O 2p": 26, "La 4f": 16, "La 5d": 2, "the rest": 57}}, "ground_state": {"method": "r²SCAN", "program": "our DFT code", "energy_above_hull_meV_per_atom": 0, "magnetic_order": "none"}, "notes_on_the_results": {"notes": ["The remaining notes are on the crystal's structure and ground state.", "Learned potentials relaxed some other structures of this formula and put them higher, and DFT didn't calculate them, so one may still be lower."]}, "run_times": {"this_property": ["Our DFT code, r²SCAN single point with density of states (34 atoms, 4×4×4 k-mesh, 648-point k-mesh for the density of states): 3.6 min on 16 vCPUs (AMD EPYC)."]}}